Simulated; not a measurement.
{"formula": "V12Pt3As", "space_group": "Pmmm", "property": "orbital make-up of the electronic states", "method": {"name": "r²SCAN, with Löwdin's projections of the states", "program": "our DFT code", "known_error": "In our tests on 61 crystals, our DFT code and VASP agreed within 0.05 eV on a centre and 1 point on a share nine times in ten, but another choice of orbitals often changes a share by 10 to 60% of itself, and typically moves a centre by 0.1 eV, or by 0.3 for an early metal's d and 0.7 for a metal's p."}, "notes": ["Our DFT code projects the states on free atoms' orbitals, made orthogonal by Löwdin's method, and our own script averages over energy, so counts and shares are approximate.", "A shell's centre is the mean energy of the middle 80% of its filled states, over all its element's atoms, and its marks are the means around their 10% and 90% points. Its count includes its share of the bonds, so a formally empty shell has one too.", "Energies are from the Fermi level, and states are counted down to −12 eV, or −17 for V 3d, As 4s and As 4p. A shell may have gaps between its marks, so its centre is a mean and needn't be a level. Weight in a distant band can pull a mark far out, and the centre too.", "Densities of states are of both spins, and are converged to about 5%, except beside narrow peaks and in dips. Those at the Fermi level are averaged over about 0.1 eV, so beside a steep edge they take in its tail.", "The rest of the states lies in shells that aren't named, such as most elements' outer s, or in no orbital, as between the atoms. Most metals' empty p shells aren't projected on, so their neighbours' counts and shares take in part of that weight.", "These states are calculated without spin–orbit coupling, which would split Pt 5d."], "caution": "The crystal's structure or ground state is in some doubt; see the notes after the results.", "structure": {"cell": {"a": 4.767, "b": 4.774, "c": 9.531}, "sites": [["V", "2i", 0.2511, 0, 0], ["V", "2j", 0.2508, 0, 0.5], ["V", "2r", 0, 0.5, 0.1219], ["V", "2r", 0, 0.5, 0.3721], ["V", "4v", 0.5, 0.249, 0.2554], ["Pt", "1f", 0.5, 0.5, 0], ["Pt", "2q", 0, 0, 0.2472], ["As", "1h", 0.5, 0.5, 0.5]], "relaxed_in": "r²SCAN", "starting_structure": "a guess, made by putting other elements into another crystal's structure, and relaxing or resizing it with learned potentials"}, "values": {"filled_shells": {"V 3d": {"electrons_per_atom": 4.0, "centre_eV": -1.86, "lower_mark_eV": -5.0, "upper_mark_eV": -0.4}, "Pt 5d": {"electrons_per_atom": 8.7, "centre_eV": -4.96, "lower_mark_eV": -5.6, "upper_mark_eV": -3.2}, "As 4s": {"electrons_per_atom": 1.5, "centre_eV": -12.77, "lower_mark_eV": -13.0, "upper_mark_eV": -9.4}, "As 4p": {"electrons_per_atom": 3.8, "centre_eV": -5.08, "lower_mark_eV": -6.4, "upper_mark_eV": -2.9}}, "states_at_the_fermi_level_per_eV_per_atom": 1.22, "mean_states_per_eV_per_atom_in_ranges_from_the_fermi_level": {"−1.5 to 0 eV": 1.03, "−0.3 to 0 eV": 0.89, "0 to 0.3 eV": 1.2, "0 to 1.5 eV": 1.01}, "shares_at_the_fermi_level_percent": {"V 3d": 85, "Pt 5d": 7, "As 4p": 1, "the rest": 8}, "states_at_the_fermi_level_per_eV_per_atom_of_its_element": {"V 3d": 1.38, "Pt 5d": 0.48, "As 4s": 0.016, "As 4p": 0.11}}, "ground_state": {"method": "r²SCAN", "program": "our DFT code", "energy_above_hull_meV_per_atom": 18, "magnetic_order": "antiferromagnetic", "kind_of_order_is_decided_in_this_method": false}, "notes_on_the_results": {"notes": ["Within 1.5 eV of the Fermi level the density of states, per eV and atom and averaged over about 0.1 eV, is highest (1.70) at the lower end of that range. Within 1.5 eV of the Fermi level it is lowest (0.63) at +0.95 eV.", "The remaining notes are on the crystal's structure and ground state.", "The magnetic order is undecided, since the lowest states are too close to rank with confidence. DFT often gives a metal weak moments that the real one lacks, so this one's may not be real.", "The moments vanish in a run with spin–orbit coupling, so the magnetic order that is given may exist only without it."]}, "run_times": {"this_property": ["Our DFT code, r²SCAN single point with density of states (16 atoms, 256 k-points, 1,372-point k-mesh for the density of states, spin-polarised): 6.9 min on 16 vCPUs (AMD EPYC)."]}}